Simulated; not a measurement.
{"title": "Ordered monolayers of R–SiMe₂(NMe₂) (R = phenyl) on α-quartz SiO₂(10-10) with 7.6 vicinal silanols per nm²", "method": "Plane-wave PAW DFT in VASP 6.6.1, at 0 K with no vibrations. rev-vdW-DF2 relaxed the structures, and r²SCAN+rVV10, optB88-vdW and BEEF-vdW are single points on those. The three vdW-DFs use VASP's recommended PAW datasets at 500 eV, and r²SCAN+rVV10 harder ones at 600 eV. The single points have real-space projectors, a dipole correction and on a metal a finer mesh of k-points than the relaxations. Smearing is Gaussian, of 0.15 eV on a metal and otherwise 0.03, and energies are extrapolated to none. At each density, rigid molecules with extended chains were packed from random starts, the learned potential PET-MAD-S with D3 relaxed and varied the best of those, and DFT relaxed the lowest few. The free molecule is the lowest of up to four conformers, with its chain extended.", "known_errors": "This kind of calculation missed our marks against measured monolayers, each of which was compared at its measured density, or else at the one with the lowest energy per molecule. For 33 layers the change of work function was off by 0.5 to 0.6 eV (69 to 87%, by the functional), mostly too negative, which is about as poor as guessing one value. Only 8 of those were measured from a clean face, and there rev-vdW-DF2 was off by 0.4 eV (56%). The tilts of 22 were off by 23° (109%), mostly too large. The thicknesses of 13 were off by 18%, and the densities of 18 by 19%, both mostly too small. The energies are unchecked. A second, harder search of 55 random layers found a packing over 0.1 eV lower for 3 of them, by up to 0.3 eV (16%). It moved their changes of work function, which depend strongly on the packing, by about 0.14 eV (12%) on average, and by up to 1.6 eV. Finer k-points moved 16 layers' energies by at most 0.02 eV (0.3% on average). The layer is a perfect crystal with at most three molecules in its cell, on a flat face. So small a cell can space the heads unevenly, which overstates a layer's crowding. A real layer has disordered chains, domains and pinholes, and may rebuild the face, as thiolates do on Cu, Ag and Au by binding adatoms. The search started from the stated form of the head, with acidic protons free to move, so another form may be lower. No barrier to forming the layer, or to its falling apart, was calculated. The energies leave out the entropy that a gas loses on binding, and any solvent, so they don't by themselves say which density forms. ", "face": {"name": "α-quartz SiO₂(10-10) with 7.6 vicinal silanols per nm²", "made": "The slab was cut from the bulk crystal, with six planes of Si. Its lowest layers are held at the bulk's places, and their cut bonds are capped with OH. Its top was annealed with the learned potential PET-MAD-S 1.6, and r²SCAN+rVV10 then chose among several forms. It keeps the lattice constants of r²SCAN+rVV10, and was relaxed again in each layer's own cell."}, "molecule": {"formula": "C₁₀H₁₇NSi", "smiles": "CN(C)[Si](C)(C)c1ccccc1", "R": "phenyl"}, "equation": "O–H* + R–SiMe₂(NMe₂) → O–SiMe₂R* + HNMe₂", "notation": "* marks what is on the face, and a negative energy is downhill from the clean face and the gas. A tilt is from the face's normal, and the thickness runs from the clean face's highest atom to each molecule's highest, both other than H, and is averaged over the cell's molecules. The change of work function is that of the vacuum level over the face, against that under the slab. It leaves out band bending.", "layers": [{"molecules_per_nm²": 2.55, "area_per_molecule_Å²": 39.3, "molecules_in_the_cell": 2, "k_points": "2×3", "energy_of_the_equation_per_molecule_eV": {"rev-vdW-DF2": -0.79, "r²SCAN+rVV10": -0.92, "optB88-vdW": -1.07, "BEEF-vdW": -0.67}, "energy_per_area_in_rev-vdW-DF2_eV_per_nm²": -2.0, "change_of_work_function_eV": {"rev-vdW-DF2": -1.14, "r²SCAN+rVV10": -1.14, "optB88-vdW": -1.14, "BEEF-vdW": -1.12}, "tilt_of_each_tail_degrees": [41, 50], "thickness_Å": 5.1, "each_molecule's_bonds_to_the_face_Å": ["Si–O 1.70", "Si–O 1.72"], "packings_relaxed_with_the_potential": 80, "DFT's_other_packings_above_it_eV_per_molecule": [0.05, 0.15]}], "structure_of_one_layer": {"molecules_per_nm²": 2.55, "cell_Å": [[-5.923, 9.413, 0.0], [-6.86, -2.353, 0.0], [0.0, 0.0, 36.0]], "atoms_Å": ["Si -5.68 5.18 2.17 held", "O -4.28 5.78 2.73 held", "O -6.79 5.11 3.33 held", "O -6.19 8.20 3.90 held", "Si -10.38 3.68 4.12 held", "Si -7.38 4.08 4.43 held", "O -10.62 5.20 4.67", "O -4.10 4.98 5.21", "O -7.57 4.87 5.84", "Si -3.54 4.01 6.39", "O -6.40 6.91 7.09", "O -4.62 3.99 7.60", "O -10.90 4.60 8.36", "Si -5.64 7.22 8.49", "Si -5.22 2.88 8.63", "O -5.84 8.76 8.96", "O -6.25 6.15 1.00 held", "H -7.20 6.33 1.06 held", "O -5.23 3.72 1.61 held", "H -5.88 3.17 1.15 held", "O -6.20 6.23 9.70", "H -7.09 6.41 10.07", "O -5.55 3.60 10.05", "H -5.79 4.56 9.97", "Si -8.28 0.48 2.17 held", "O -6.88 1.07 2.73 held", "O -2.52 2.76 3.33 held", "O -8.79 3.49 3.90 held", "Si -6.12 1.33 4.12 held", "Si -3.12 1.72 4.43 held", "O -6.36 2.84 4.66", "O -6.67 0.27 5.24", "O -3.34 2.49 5.84", "Si -6.15 -0.71 6.42", "O -8.96 2.22 6.88", "O -7.28 -0.76 7.61", "O -6.57 2.21 7.96", "Si -8.14 2.45 8.27", "Si -0.98 0.56 8.73", "O -8.35 4.00 8.75", "O -8.85 1.44 1.00 held", "H -2.94 3.98 1.06 held", "O -0.97 1.36 1.61 held", "H -1.61 0.82 1.15 held", "O -8.72 1.56 9.50", "H -1.58 2.98 9.65", "O -1.20 1.39 10.12", "Si -9.94 7.54 2.17 held", "O -8.54 8.13 2.73 held", "O -11.05 7.46 3.33 held", "O -4.53 1.14 3.90 held", "Si -7.78 8.39 4.12 held", "Si -11.64 6.43 4.43 held", "O -2.09 0.49 4.66", "O -8.31 7.36 5.26", "O -11.86 7.20 5.84", "Si -7.81 6.36 6.44", "O -4.72 -0.18 6.99", "O -8.97 6.30 7.60", "O -2.37 -0.13 8.22", "Si -3.98 0.11 8.41", "Si -9.42 5.20 8.72", "O -4.17 1.66 8.86", "O -4.59 -0.91 1.00 held", "H -5.53 -0.73 1.06 held", "O -9.49 6.07 1.61 held", "H -10.14 5.53 1.15 held", "O -4.59 -0.80 9.62", "H -4.28 -1.73 9.76", "O -9.38 5.96 10.18", "Si -8.68 -1.23 11.68", "C -8.91 -3.06 11.91", "C -10.29 -0.35 11.90", "C -7.51 -0.52 12.96", "C -7.38 -1.18 14.20", "C -6.68 -0.60 15.25", "C -6.09 0.66 15.09", "C -6.22 1.33 13.88", "C -6.92 0.75 12.82", "H -9.56 -3.23 12.78", "H -9.43 -3.49 11.04", "H -7.98 -3.63 12.09", "H -10.47 -0.27 12.98", "H -10.28 0.67 11.48", "H -11.14 -0.89 11.45", "H -7.84 -2.16 14.34", "H -6.58 -1.13 16.20", "H -5.55 1.12 15.92", "H -5.79 2.32 13.75", "H -7.01 1.30 11.87", "Si -9.76 5.39 11.75", "C -10.14 3.57 11.67", "C -11.19 6.45 12.29", "C -8.31 5.58 12.92", "C -8.42 6.31 14.12", "C -7.36 6.39 15.02", "C -6.16 5.74 14.75", "C -6.04 4.98 13.58", "C -7.10 4.89 12.68", "H -10.16 3.19 12.70", "H -11.12 3.36 11.21", "H -9.37 3.01 11.12", "H -10.90 7.50 12.44", "H -11.96 6.44 11.51", "H -11.64 6.08 13.22", "H -9.36 6.83 14.35", "H -7.47 6.96 15.95", "H -5.32 5.81 15.45", "H -5.11 4.45 13.36", "H -6.99 4.26 11.80"]}, "run_times": ["rev-vdW-DF2 relaxation of a molecule in VASP, with the learned potential PET-MAD-S choosing the steps, 2 runs (29 atoms): 365 to 416 s each on 32 vCPUs (AMD EPYC).", "single points of a molecule in VASP, in rev-vdW-DF2, optB88-vdW, BEEF-vdW (29 atoms): 282 s on 32 vCPUs (AMD EPYC).", "single points of a molecule in VASP, in r²SCAN+rVV10 (29 atoms): 489 s on 32 vCPUs (AMD EPYC).", "rev-vdW-DF2 relaxation of a molecule in VASP, with the learned potential PET-MAD-S choosing the steps (10 atoms): 458 s on 8 vCPUs (AMD EPYC).", "single points of a molecule in VASP, in rev-vdW-DF2, optB88-vdW, BEEF-vdW (10 atoms): 708 s on 8 vCPUs (AMD EPYC).", "single points of a molecule in VASP, in r²SCAN+rVV10 (10 atoms): 599 s on 8 vCPUs (AMD EPYC).", "search over packings with the learned potential PET-MAD-S and D3 (110 atoms): 820 s on 32 vCPUs (Intel Xeon).", "rev-vdW-DF2 relaxation in VASP, with the learned potential PET-MAD-S choosing the steps, 6 runs (72 to 110 atoms): 310 to 988 s each on 32 vCPUs (AMD EPYC).", "single points in VASP, in rev-vdW-DF2, optB88-vdW, BEEF-vdW, 2 runs (72 to 110 atoms): 446 to 646 s each on 32 vCPUs (AMD EPYC, Intel Xeon).", "single points in VASP, in r²SCAN+rVV10, 2 runs (72 to 110 atoms): 463 to 804 s each on 32 vCPUs (AMD EPYC).", "single points in VASP, in rev-vdW-DF2, with spin (110 atoms): 400 s on 32 vCPUs (AMD EPYC)."]}